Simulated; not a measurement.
{"material": "amorphous Si₅₄Al₄₁La₅ oxide", "family": "silicate, aluminate and oxynitride glasses", "design": {"Al": 41, "Mg": 0, "Sr": 0, "La": 5, "Y": 0, "Sc": 0, "Ta": 0, "Ti": 0, "nitrogen": 0}, "nominal_atomic_percent": {"Si": 19.5, "Al": 14.8, "La": 1.8, "O": 63.9}, "method": "One small cell of this glass, which a learned potential quenched from the melt. r²SCAN in the DFT code relaxed the atoms without spin, in a cell whose volume the potential had set, and HSE06 was run on the result. A gap lies between a cell's highest filled and lowest empty levels at Γ, so tail and defect states count. The formation energy is from the elements' crystals and O₂ and N₂ molecules, with no correction. The quench is many orders of magnitude faster than any real melt's, and the glass has no hydrogen or pores, so a deposited film may be denser or lighter. This composition may crystallise or unmix when it is really melted.", "check_against_measurements": "None of these values has been checked against measurements.", "atoms_in_the_cell": {"Al": 12, "La": 2, "O": 51, "Si": 15}, "shows_crystalline_order": false, "formation_energy_ev_per_atom": -3.047, "r2scan_gap_ev": 3.224, "hse06_gap_ev": 5.347, "relaxation": {"converged": true, "steps": 6, "energy_change_ev": -0.09, "largest_force_left_ev_per_angstrom": 0.036}, "structure_from_the_learned_potential": {"cubic_cell_side_angstrom": 10.364, "positions_angstrom": {"Al": [[8.755, 9.843, 9.526], [6.123, 0.442, 0.684], [2.079, 5.38, 5.581], [3.537, 5.875, 0.514], [9.838, 1.574, 5.026], [6.087, 0.551, 8.32], [0.403, 7.514, 3.813], [5.827, 2.724, 6.568], [1.132, 0.432, 7.699], [1.282, 5.833, 8.53], [0.076, 2.245, 1.844], [7.663, 3.151, 1.369]], "La": [[8.713, 6.74, 0.498], [3.573, 8.352, 8.765]], "O": [[7.357, 5.936, 4.727], [0.072, 0.119, 9.169], [9.768, 3.291, 5.429], [4.995, 2.149, 8.075], [5.177, 2.719, 4.992], [1.13, 0.536, 1.414], [2.04, 8.974, 10.26], [2.241, 5.689, 1.635], [0.31, 2.724, 0.13], [6.731, 1.142, 6.725], [0.199, 0.936, 6.42], [6.729, 6.814, 7.145], [7.358, 0.553, 9.593], [1.937, 9.318, 7.116], [7.349, 4.352, 2.577], [3.059, 4.145, 4.977], [0.151, 7.928, 5.468], [0.958, 8.956, 3.098], [6.562, 9.026, 0.941], [3.581, 2.533, 0.086], [7.572, 9.112, 6.051], [5.63, 10.306, 4.661], [3.041, 0.131, 3.555], [9.588, 3.294, 8.162], [6.584, 4.236, 6.781], [0.067, 5.296, 9.675], [5.785, 9.193, 7.878], [5.154, 0.56, 2.112], [2.523, 1.188, 8.411], [1.297, 5.941, 4.087], [0.507, 3.825, 2.55], [5.094, 5.17, 3.753], [8.19, 8.437, 8.642], [10.142, 6.513, 2.362], [4.775, 0.357, 9.683], [8.275, 0.86, 4.622], [8.737, 1.896, 1.787], [6.652, 6.799, 2.251], [2.857, 6.059, 9.253], [1.062, 4.774, 6.992], [4.524, 7.372, 0.594], [4.053, 3.066, 2.637], [9.653, 9.024, 0.52], [6.106, 2.418, 0.829], [8.92, 5.414, 6.761], [4.762, 8.509, 2.982], [8.346, 4.174, 0.06], [0.624, 7.372, 8.079], [0.563, 1.307, 3.59], [4.808, 4.715, 0.701], [2.483, 6.914, 6.355]], "Si": [[3.828, 1.645, 9.155], [6.609, 5.526, 3.344], [0.735, 9.797, 0.218], [7.077, 0.166, 5.394], [9.779, 3.77, 9.714], [7.121, 8.35, 7.408], [7.361, 5.551, 6.32], [4.652, 3.19, 1.136], [5.58, 7.962, 1.691], [4.333, 3.745, 4.101], [4.639, 10.107, 3.366], [0.991, 5.323, 2.544], [1.198, 7.93, 6.673], [1.503, 0.082, 3.031], [9.879, 4.103, 6.781]]}}, "structure_relaxed_by_dft": {"cubic_cell_side_angstrom": 10.364, "positions_angstrom": {"Al": [[8.751, 9.834, 9.521], [6.112, 0.442, 0.676], [2.091, 5.396, 5.588], [3.537, 5.853, 0.536], [9.831, 1.569, 5.034], [6.068, 0.548, 8.305], [0.4, 7.516, 3.836], [5.82, 2.737, 6.557], [1.125, 0.442, 7.7], [1.291, 5.841, 8.544], [0.081, 2.237, 1.836], [7.678, 3.147, 1.395]], "La": [[8.732, 6.687, 0.502], [3.568, 8.317, 8.773]], "O": [[7.36, 5.955, 4.706], [0.077, 0.108, 9.186], [9.781, 3.284, 5.444], [4.984, 2.148, 8.071], [5.179, 2.711, 4.979], [1.124, 0.525, 1.412], [2.03, 8.946, 10.276], [2.239, 5.67, 1.656], [0.335, 2.726, 0.127], [6.723, 1.152, 6.713], [0.131, 0.872, 6.434], [6.738, 6.828, 7.117], [7.344, 0.545, 9.586], [1.96, 9.326, 7.148], [7.371, 4.356, 2.588], [3.048, 4.139, 4.984], [0.16, 7.951, 5.493], [0.962, 8.951, 3.102], [6.537, 9.02, 0.911], [3.581, 2.553, 0.088], [7.585, 9.138, 6.027], [5.633, 10.298, 4.639], [3.04, 0.123, 3.557], [9.598, 3.324, 8.171], [6.587, 4.252, 6.745], [0.086, 5.3, 9.704], [5.781, 9.183, 7.868], [5.147, 0.558, 2.104], [2.502, 1.229, 8.42], [1.272, 5.939, 4.104], [0.453, 3.836, 2.537], [5.094, 5.157, 3.757], [8.208, 8.446, 8.593], [10.132, 6.52, 2.372], [4.766, 0.355, 9.667], [8.253, 0.903, 4.601], [8.747, 1.876, 1.769], [6.64, 6.791, 2.229], [2.875, 6.036, 9.26], [1.064, 4.799, 7.002], [4.519, 7.358, 0.586], [4.036, 3.065, 2.642], [9.639, 9.009, 0.525], [6.117, 2.422, 0.844], [8.927, 5.428, 6.738], [4.758, 8.512, 2.96], [8.384, 4.183, 0.097], [0.654, 7.383, 8.1], [0.565, 1.303, 3.593], [4.827, 4.715, 0.738], [2.501, 6.927, 6.366]], "Si": [[3.82, 1.649, 9.16], [6.605, 5.523, 3.333], [0.73, 9.775, 0.223], [7.074, 0.188, 5.371], [9.801, 3.77, 9.728], [7.122, 8.369, 7.374], [7.373, 5.563, 6.291], [4.659, 3.183, 1.148], [5.576, 7.959, 1.675], [4.324, 3.743, 4.101], [4.635, 10.105, 3.353], [0.983, 5.312, 2.563], [1.221, 7.943, 6.688], [1.498, 0.079, 3.033], [9.89, 4.115, 6.78]]}}, "run_times": ["a learned potential's quench at 7 K/ps in LAMMPS, 4 melts to a run, 4 runs (399 atoms): 4,347 to 4,374 s each on 4 vCPUs (AMD EPYC).", "a learned potential's quench of 6 small cells in LAMMPS (80 atoms): 234 s on 4 vCPUs (AMD EPYC).", "r²SCAN relaxation, 6 runs (78 to 83 atoms): 23 to 53 s each on 16 vCPUs (AMD EPYC, Intel Xeon).", "r²SCAN single point, 6 runs (78 to 83 atoms): 5 to 18 s each on 16 vCPUs (AMD EPYC, Intel Xeon).", "HSE06 single point, 6 runs (78 to 83 atoms): 10 to 23 s each on 16 vCPUs (AMD EPYC, Intel Xeon)."]}